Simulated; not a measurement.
{"material": "Im-3m Fe(100) on P4₂/mnm FeGa₃(001)", "family": "metals on semiconductors and insulators", "design": {"substrate": "FeGa3", "film": "Fe", "fit": 1}, "method": "Our DFT code. r²SCAN+rVV10 with PAW at 480 eV and a dipole correction, on two stoichiometric slabs that meet at one interface, in vacuum. A metal's slab is about 12 Å thick, and another's about 18 to 22 Å, or less in the densest crystals. The learned potential PET-MAD, with D3, thins the strained film, relaxes each slab's far face, and searches the placings of a few stored endings. It moves a magnetic metal, and some other magnets, only as a whole, and those thin as a usual metal does. For up to three pairs of endings, DFT then relaxes up to 6 Å on each side of the interface, with the rest of the film rigid, and the same atoms of each slab alone. The values are those of the pair with the highest work of separation less the cost of its two cuts, which is the potential's less what the bare slabs gain in DFT. Band edges are the unstrained bulk crystals' in HSE06, plus spin–orbit shifts from r²SCAN in VASP where an element is as heavy as Cu (in a magnet, only with Se, Br, Te or I). They are lined up by the atoms' potentials in each slab's middle, and followed to the interface along any field there. Where a metal's carriers enter r²SCAN's own bands, they are read just behind the relaxed atoms. The crystals were relaxed once beforehand in VASP's r²SCAN+rVV10, and PET-MAD ranked their faces.", "check_against_measurements": {"summary": "The barriers were compared with published measurements on 249 pairs, whatever face was measured and with a pair's two barriers related by its measured gap, and were 0.45 eV off for electrons and 0.53 for holes (root mean square), with the largest misses on wide gaps. Their differences between two substrates under one metal beat predicting none, though for electrons only narrowly without the gaps of over 5 eV, but those between two metals on one substrate didn't: they were 0.44 eV off against 0.38, though 70% of those measured at 0.2 eV or more had the right sign. The works were compared with those of 62 pairs, mostly from liquid drops on ceramics or glass and then raised by 28% (the median by which the solid metals' calculated surface energies exceed their liquids' measured surface tensions), and were 0.76 J/m² too high on average, most of all on nitrides, SiC and diamond, and their differences were worse than predicting none (1.04 against 0.54 J/m²). The dipole is unchecked. Where two metals' barriers were calculated to differ by 0.65 eV or more, the measured difference was typically a third of that, so a ranking of metals is the calculation's, and may not hold in real contacts. The 25 electron barriers that were calculated at 0.6 eV or less, with 1.5 eV or more for holes, were 0.5 eV too low on average. About a fifth of the library was added after this comparison: most of its magnets, ordered alloys and semimetals, every crystal of over 24 atoms, and those with Pr, Nd or a noble gas. Eleven electron barriers with those metals, seven of them Cr's, were then 0.77 eV off, or 0.43 without Cr on BN, which was 2.2 eV too low. Three more were stopped unfinished.", "properties": {"electron barrier": {"bar": "missed, with an error in a change of substrate of 0.63 eV, against a bar of 0.40 and 1.31 for predicting no change", "least_change_taken_as_resolved": "0.65 eV"}, "hole barrier": {"bar": "missed, with an error in a change of substrate of 0.80 eV, against a bar of 0.40 and 1.71 for predicting no change", "least_change_taken_as_resolved": "0.8 eV"}}, "failed": {"a barrier's change between two metals on one substrate": "an error of 0.44 eV, against a bar of 0.40 and 0.38 for predicting no change", "work of separation": "an error in a change of 1.04 J/m², against a bar of 0.45 and 0.54 for predicting no change"}}, "known_limit": "Against measurements of liquid metals on crystals with a gap, this method's works of separation did worse than predicting no change. They are those of ideal, clean faces, and can be many times the measured ones, above all on diamond, SiC and nitrides.", "no_result": "The electrons did not reach self-consistency.", "run_times": ["structure search with the learned potential PET-MAD and D3 (101 atoms): 232 s on 16 vCPUs (AMD EPYC).", "r²SCAN+rVV10 potentials and edges of a bulk crystal in our DFT code (16 atoms): 7 s on 16 vCPUs (AMD EPYC).", "HSE06 band edges of a bulk crystal in our DFT code (16 atoms): 9 s on 60 vCPUs (AMD EPYC).", "r²SCAN+rVV10 relaxation of a slab in our DFT code, with no result: 28,478 s on 16 vCPUs (AMD EPYC).", "r²SCAN+rVV10 relaxation of a slab in our DFT code, 6 runs (45 to 101 atoms): 73 to 4,971 s each on 16 vCPUs (AMD EPYC).", "r²SCAN+rVV10 single point of a slab in our DFT code, 3 runs (45 to 56 atoms): 78 to 362 s each on 16 vCPUs (AMD EPYC, Intel Xeon).", "r²SCAN+rVV10 single point of a slab in our DFT code (101 atoms): 3,494 s on 60 vCPUs (Intel Xeon)."]}